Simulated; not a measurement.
{"reaction": "BBr3 + HI → BBr2I + HBr", "what": "Protolysis in the gas: the I of HI takes the place of Br on B, and that leaves with its H.", "about": "One reaction of two uncharged molecules in the gas. The first is a precursor for atomic layer or chemical vapour deposition, a fragment of one or the product of its earlier exchanges, and the other a co-reactant, etchant, by-product or radical that it may meet. Such reactions run where doses overlap, and are only analogues of those on a surface. The reaction was listed by rule, so the same pair may react faster in another way, and its molecules may never have been made. Each is taken as a monomer, though some, such as BH3 and many of Al's, dimerise. Formulas show which atoms are joined, and no multiple bonds.", "method": {"program": "PySCF 2.15.1, in Gaussian basis sets with density fitting. Elements beyond Kr have scalar-relativistic core potentials, and lighter ones no relativity.", "search": "The learned potential OrbMol-v2 searched each molecule's shapes, conformers and spins. It sought the path from random guesses with the bonds half made, and by drawing the free molecules together, and followed each saddle down on both sides. Isomers of one complex are taken to interconvert freely.", "structures": "The lowest few forms of each molecule and the lowest path's saddles were relaxed in ωB97X-D3(BJ), in def2-TZVP with def2-SVP on C and H. So were that path's intermediates, and the reactants' complex and the deepest one where the potential binds them by over 34 kJ/mol, in one whole spin. That functional also gave the harmonic vibrations (by finite differences), the dipoles, the Mayer bond orders and the Hirshfeld charges, whose free atoms are spherical, spin-restricted Hartree–Fock ones.", "energies": "Single points on those structures in def2-TZVPD, with no counterpoise correction. ωB97M-V is the main method, and each molecule has the spin that is lowest in it. Open shells are unrestricted, and so is a singlet saddle, pair's complex or molecule with a partly filled d shell, where ωB97X-D3(BJ) finds that lower. Those states were tested for stability only in that functional, from which the others start. The d⁰ molecules of Cr, Ru and Os were tested too, unless a doubt says otherwise, but are taken as open shells only where all four functionals prefer that by 8 kJ/mol or more, since exact exchange favours it. Other singlet molecules are restricted and untested. r²SCAN has no exact exchange, and usually puts barriers too low. Spin–orbit coupling is left out, but for the levels of free O, OH and halogen atoms, which are from separate first-order PBE0 runs in our DFT code.", "CCSD(T)": "On restricted Hartree–Fock orbitals with a frozen core, in def2-TZVPP, plus MP2's change on going to def2-QZVPP. It isn't extrapolated to a complete basis. Transition metals' outer s and p shells, and the d shells of Ga to Br and In to I, are correlated in these valence bases with no counterpoise correction, which overbinds their saddles and complexes (by up to 26 kJ/mol, or 39%, in a few tests in MP2).", "thermal_terms": "Ideal gases at 1 bar, of rigid rotors with unscaled harmonic vibrations, each in one conformer. The entropy of modes under about 100 cm⁻¹ is damped by Grimme's formula. All the methods share these terms.", "rates": "Transition-state theory from the free reactants over each saddle, with Eckart's tunnelling. That is in series with their meeting, as hard spheres 5 Å across, and with the products' parting, by detailed balance with such a meeting (or for a single product, with its falling apart at kT/h). They're forward rates, in the limit of high pressure, with any complex in a steady state. An error of 10 kJ/mol changes one eightfold at 300 °C. The shared entropies' error can be tenfold too, and isn't in the spread."}, "known_errors": ["Against measurements on small molecules, ωB97M-V missed three of our five marks. Its reaction enthalpies are off by 7 kJ/mol on average (8%) in 27 cases with no transition metal, which passed, and by 20 (24%) in 14 with one, which missed. Its 16 rates of abstraction are off threefold on average, which passed. Its 12 other rates are off twentyfold, and their changes between like cases by 106%, which missed. The worst are its only two of transition metals: Ti(NMe2)4 with NH3 is ten million times too slow, for no known reason, and Fe(CO)4 with H2, which changes spin, 20,000 times too fast. Its 20 activation energies are off by 7 kJ/mol (42%), which missed. In that order CCSD(T), which lacks that Ti case, is off by 6%, 16%, elevenfold, eightfold and 21%. Four more cases have no calculated rate. Nearly all the rates are of silanes and germanes, and none is of Mo, W, Ru, Rh or Ir, nor of an exchange between centres, a silylation, an addition to an oxo or a transfer of O.", "In 47 random cases with a rate, most of them small, a separate search from other random starts gave one over ten times higher in 1 (2%), by 300,000 times, and over ten times lower in 2.", "DFT refines only the potential's lowest saddle for a stage, unless that fails. "], "molecules": {"BBr3": {"spin": "singlet", "reacting_bonds": ["B–Br 1.89 Å, order 1.38"], "charges_e": ["B +0.09"], "dipole_D": 0.0, "symmetry_number": 6}, "HI": {"spin": "singlet", "reacting_bonds": ["H–I 1.61 Å, order 0.99"], "dipole_D": 0.51, "symmetry_number": 1}, "BBr2I": {"spin": "singlet", "reacting_bonds": ["B–I 2.10 Å, order 1.35"], "charges_e": ["B +0.06"], "dipole_D": 0.14, "symmetry_number": 2}, "HBr": {"spin": "singlet", "reacting_bonds": ["H–Br 1.42 Å, order 0.99"], "dipole_D": 0.95, "symmetry_number": 1}}, "reaction_enthalpy_at_298_K_kJ_mol": {"ωB97M-V": 17.3, "PW6B95-D3(BJ)": 14.9, "PBE0-D3(BJ)": 14.1, "r²SCAN-D4": 15.8, "CCSD(T)": 13.1, "range": "4.2 kJ/mol, 28% of their mean size", "signs": "agree"}, "of_which_zero_point_kJ_mol": 0.9, "reaction_entropy_at_298_K_J_mol_K": 9.3, "ωB97M-V_reaction_free_energy_at_1_bar_kJ_mol": {"100 °C": 13.9, "200 °C": 13.0, "300 °C": 12.2, "400 °C": 11.3}, "paths": [{"whole_spin": "singlet", "tries": 192, "path": "The lowest found. A lower one may exist.", "stages": [{"saddle_between": "the reactants' complex and the products' complex, by descents in DFT", "imaginary_mode_cm-1": "882i", "enthalpy_over_the_free_reactants_at_298_K_kJ_mol": {"ωB97M-V": 96.2, "PW6B95-D3(BJ)": 84.3, "PBE0-D3(BJ)": 69.3, "r²SCAN-D4": 72.9, "CCSD(T)": 88.4, "range": "26.9 kJ/mol, 33% of their mean size", "signs": "agree"}, "of_which_zero_point_kJ_mol": -4.0, "entropy_at_298_K_J_mol_K": -135.9, "parting": ["B–Br 2.13 Å, order 0.87", "H–I 1.87 Å, order 0.52"], "forming": ["B–I 2.34 Å, order 0.85", "H–Br 1.71 Å, order 0.44"], "other_bonds_between_the_two": ["Br–I 3.27 Å, order 0.13"], "charge_on_the_first_reactants_atoms_e": -0.15, "structure_Å": "Br 0.00 0.00 0.00; B 1.78 -0.62 -0.41; Br 2.51 -2.05 0.67; Br 3.14 1.02 -0.50; I 1.99 -1.12 -2.69; H 2.99 0.32 -2.06"}]}], "rates": {"°C": [100, 200, 300, 400], "log10_rate_constant_cm3_per_molecule_and_s": {"ωB97M-V": [-26.8, -23.9, -21.9, -20.5], "PW6B95-D3(BJ)": [-25.1, -22.6, -20.8, -19.6], "PBE0-D3(BJ)": [-23.0, -20.9, -19.5, -18.4], "r²SCAN-D4": [-23.5, -21.3, -19.8, -18.7], "CCSD(T)": [-25.7, -23.0, -21.2, -19.9], "range": [3.8, 3.0, 2.4, 2.1]}, "ωB97M-V_log10_chance_per_collision": [-17.2, -14.3, -12.4, -11.0], "ωB97M-V_limited_at_300_°C_by": "a saddle", "ωB97M-V_tunnelling_factor_at_the_highest_saddle": [1.7, 1.4, 1.2, 1.2]}, "run_times": ["search over shapes, conformers and spins, with the learned potential OrbMol-v2, 4 runs (2 to 4 atoms): 7 to 15 s each on 4 vCPUs (AMD EPYC, Intel Xeon).", "ωB97X-D3(BJ) relaxations and vibrations, and single points in four functionals, in PySCF, 2 runs (4 atoms): 128 to 130 s each on 8 vCPUs (AMD EPYC).", "ωB97X-D3(BJ) relaxations and vibrations, and single points in four functionals, in PySCF, 2 runs (2 atoms): 10 to 11 s each on 4 vCPUs (AMD EPYC).", "search for a reaction's path, with the learned potential OrbMol-v2, 2 runs (6 atoms): 65 to 147 s each on 16 vCPUs (AMD EPYC, Intel Xeon).", "ωB97X-D3(BJ) saddle search and vibrations, and single points in four functionals, in PySCF (6 atoms): 1,329 s on 8 vCPUs (Intel Xeon).", "CCSD(T) in a triple-zeta basis, and MP2 in that and a quadruple-zeta one, in PySCF (6 atoms): 781 s on 16 vCPUs (Intel Xeon).", "CCSD(T) in a triple-zeta basis, and MP2 in that and a quadruple-zeta one, in PySCF, 2 runs (4 atoms): 186 to 230 s each on 8 vCPUs (AMD EPYC).", "CCSD(T) in a triple-zeta basis, and MP2 in that and a quadruple-zeta one, in PySCF, 2 runs (2 atoms): 5 to 6 s each on 4 vCPUs (AMD EPYC)."]}